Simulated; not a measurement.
{"material": "Pnma Bi₂S₃(100) on Pnma Sb₂S₃(100)", "family": "junctions of semiconductors and insulators", "design": {"substrate": "Sb2S3", "film": "Bi2S3", "fit": 1}, "method": "One abrupt interface between two stoichiometric slabs in vacuum, at 0 K, with the film strained to the substrate. Indices are on the axes of each space group's standard setting. Each crystal was relaxed beforehand in r²SCAN+rVV10 in VASP. The learned potential PET-MAD ranked its faces and endings, and with D3 chose the arrangement, and but for magnetic metals and some other magnets set the film's thinning and inner displacements and each slab's far face, which DFT holds as they are. r²SCAN+rVV10 in our DFT code (PAW, 480 eV, dipole correction) relaxed up to 6 Å on each side of the interface, and the same atoms of each slab alone, for up to three pairs of endings. The values are those of the pair with the highest work of separation less the cost of its two cuts, which is the potential's less what the bare slabs gain in DFT. Band edges are those of the unstrained bulk crystals in HSE06, plus any spin–orbit shift, lined up by the atoms' potentials in each slab's middle, and followed to the interface along any field there. The spin–orbit shifts of Bi₂S₃ are HSE06's own, on that build. They're how far the whole zone's edges move, against the mean potential, when the coupling is turned on. The spin–orbit shifts of Sb₂S₃ are from r²SCAN in VASP.", "check_against_measurements": {"summary": "The valence offsets were compared with published measurements on 103 pairs, whatever face was measured, and the conduction offsets on 40, many of them derived from measured gaps. They were 0.91 and 0.93 eV off (root mean square). Half of the valence offsets were within 0.38 eV, but 19 missed by over 1 eV, and the worst by 3.9 eV. Sorted afterwards, those with a face that is said to be made neutral by a partly filled plane, or with a warning of a field, did no better than predicting no change, and those with a gap of over 6 eV were about 1.2 eV off. The work and the dipole are unchecked. About a fifth of the library was added after this comparison: most of its magnets, ordered alloys and semimetals, every crystal of over 24 atoms, and those with Pr, Nd or a noble gas.", "properties": {"valence offset": {"bar": "missed, with a mean error in a change of 0.92 eV, against a bar of 0.35 and 1.76 for predicting no change", "least_change_taken_as_resolved": "0.95 eV"}, "conduction offset": {"bar": "missed, with a mean error in a change of 0.70 eV, against a bar of 0.35 and 1.42 for predicting no change", "least_change_taken_as_resolved": "0.95 eV"}}}, "warnings": ["Nothing tests how far the two crystals would react in time, or whether this interface could be grown. Other faces, endings or oxygen contents can give very different values."], "caution": "Some of these results are doubtful; see the notes after them.", "substrate": {"formula": "Sb2S3", "space_group": "Pnma", "lattice_lengths_A": [11.443, 3.839, 11.22], "face": "(100)", "cells_in_the_ending": 1, "outer_planes_before_relaxing": "S, SbS at 0.8 Å, SbS at 1.9 Å, SbS at 2.8 Å", "on_the_relaxed_bare_face": "each element's outermost atom lies at a depth of 0.0 Å for S and 0.7 Å for Sb", "hse06_gap_eV": 1.78, "r2scan_rvv10_gap_without_spin_orbit_coupling_eV": 1.47, "spin_orbit_coupling_included": true, "bare_ionisation_energy_eV": 5.77, "bare_electron_affinity_eV": 3.98}, "film": {"formula": "Bi2S3", "space_group": "Pnma", "lattice_lengths_A": [11.379, 3.986, 11.102], "face": "(100)", "cells_in_the_ending": 1, "outer_planes_before_relaxing": "S, Bi at 0.6 Å, S at 1.0 Å, S at 1.9 Å", "on_the_relaxed_bare_face": "each element's outermost atom lies at a depth of 0.0 Å for S and 0.8 Å for Bi", "note": "The lattice lengths are the unstrained crystal's, and the bare levels the strained film's.", "hse06_gap_eV": 1.47, "r2scan_rvv10_gap_without_spin_orbit_coupling_eV": 1.64, "spin_orbit_coupling_included": true, "bare_ionisation_energy_eV": 6.12, "bare_electron_affinity_eV": 4.65}, "fit": "1 cell of Bi₂S₃(100) on 1 of Sb₂S₃(100), with [010] along [010], in 43.1 Å² and 80 atoms; the film is strained by +1.1% and −3.7% in the plane and +1.4% along its normal", "values": {"valence_offset_eV": -0.28, "conduction_offset_eV": -0.6, "work_of_separation_J_per_m2": 0.52, "shortest_distance_across_A": 3.32, "interface_dipole_eV": 0.07, "alignment": "staggered (type II), with the lower conduction edge in Bi₂S₃ and the higher valence edge in Sb₂S₃"}, "standard_errors": {}, "definitions": {"valence_offset_eV": "The film's valence edge less the substrate's.", "conduction_offset_eV": "The film's conduction edge less the substrate's.", "work_of_separation_J_per_m2": "The energy to part the interface into two relaxed slabs, with the film still strained.", "shortest_distance_across_A": "The shortest distance between an atom of the substrate and one of the film.", "interface_dipole_eV": "How far joining raises the film's levels against the substrate's, from where a common vacuum level puts them."}, "search": ["the learned potential PET-MAD, with D3's dispersion, relaxed 32 placings, and has a work of separation of 0.52 J/m² for this one", "Sb₂S₃ ends, before relaxing and in one cell of its face, in S, SbS at 0.8 Å, SbS at 1.9 Å, SbS at 2.8 Å", "Bi₂S₃ ends, before relaxing and in one cell of its face, in S, Bi at 0.6 Å, S at 1.0 Å, S at 1.9 Å"], "other_endings": [], "bonding": "shortest distance across 3.32 Å (S–S, the film's atom first); contacts within 1.17 times their covalent radii and 0.7 Å of both atoms' shortest: none", "structure": {"cell_A": [[3.839, 0.0, 0.0], [0.0, 11.22, 0.0], [0.0, 0.0, 60.48]], "symbols": "S Sb S S Sb Sb S S Sb S S Sb S S Sb Sb S S Sb S S Sb S S Sb Sb S S Sb S S Sb S S Sb Sb S S Sb S S Bi S S Bi Bi S S Bi S S Bi S S Bi Bi S S Bi S S Bi S S Bi Bi S S Bi S S Bi S S Bi Bi S S Bi S", "substrate_atoms": 40, "positions_from_the_learned_potential_A": [[0.95, 2.08, 7.67], [2.87, 0.43, 8.36], [2.87, 4.95, 8.41], [0.96, 9.77, 9.49], [0.95, 3.83, 9.6], [2.87, 7.6, 10.35], [2.87, 1.31, 10.63], [0.95, 6.25, 11.39], [0.95, 10.8, 11.73], [2.87, 9.02, 12.4], [0.96, 3.47, 13.4], [2.88, 5.22, 14.06], [2.88, 0.68, 14.33], [0.96, 6.98, 15.18], [0.96, 1.95, 15.42], [2.88, 9.27, 16.08], [2.88, 4.24, 16.32], [0.96, 10.54, 17.17], [0.96, 6.0, 17.44], [2.88, 7.75, 18.09], [0.96, 2.14, 19.13], [2.88, 0.39, 19.78], [2.88, 4.93, 20.05], [0.96, 9.85, 20.9], [0.96, 3.66, 21.14], [2.88, 7.56, 21.8], [2.88, 1.37, 22.04], [0.96, 6.29, 22.89], [0.96, 10.83, 23.16], [2.88, 9.08, 23.82], [0.97, 3.48, 24.87], [2.9, 5.21, 25.52], [2.89, 0.7, 25.77], [0.97, 7.0, 26.67], [0.97, 1.93, 26.89], [2.89, 9.2, 27.51], [2.89, 4.24, 27.78], [0.97, 10.52, 28.57], [0.97, 5.96, 28.92], [2.89, 7.74, 29.56], [2.9, 7.8, 52.81], [0.98, 6.14, 52.03], [0.98, 10.81, 51.87], [2.9, 4.17, 50.77], [2.9, 9.55, 50.63], [0.98, 2.07, 49.98], [0.98, 7.13, 49.68], [2.9, 0.61, 48.8], [2.9, 5.34, 48.41], [0.98, 3.49, 47.74], [2.9, 9.07, 46.96], [0.98, 10.89, 46.32], [0.98, 6.22, 45.91], [2.9, 1.47, 45.02], [2.9, 7.59, 44.69], [0.98, 3.67, 44.26], [0.98, 9.79, 43.94], [2.9, 5.04, 43.03], [2.9, 0.37, 42.63], [0.98, 2.19, 42.0], [2.9, 7.8, 41.18], [0.98, 5.98, 40.56], [0.98, 10.64, 40.15], [2.9, 4.17, 39.25], [2.9, 9.28, 38.91], [0.98, 1.98, 38.5], [0.98, 7.08, 38.17], [2.9, 0.61, 37.27], [2.9, 5.28, 36.86], [0.98, 3.46, 36.23], [2.9, 9.06, 35.42], [0.98, 10.89, 34.79], [0.97, 6.23, 34.39], [2.89, 1.47, 33.5], [2.89, 7.61, 33.16], [0.98, 3.73, 32.75], [0.97, 9.78, 32.41], [2.89, 5.05, 31.49], [2.89, 0.43, 31.12], [0.97, 2.21, 30.48]], "relaxed_positions_A": [[0.95, 2.08, 7.67], [2.87, 0.43, 8.36], [2.87, 4.95, 8.41], [0.96, 9.77, 9.49], [0.95, 3.83, 9.6], [2.87, 7.6, 10.35], [2.87, 1.31, 10.63], [0.95, 6.25, 11.39], [0.95, 10.8, 11.73], [2.87, 9.02, 12.4], [0.96, 3.47, 13.4], [2.88, 5.22, 14.06], [2.88, 0.68, 14.33], [0.96, 6.98, 15.18], [0.96, 1.95, 15.42], [2.88, 9.27, 16.08], [2.88, 4.24, 16.32], [0.96, 10.54, 17.17], [0.96, 6.0, 17.44], [2.88, 7.75, 18.09], [0.96, 2.14, 19.13], [2.88, 0.39, 19.78], [2.88, 4.93, 20.05], [0.96, 9.85, 20.9], [0.96, 3.66, 21.14], [2.88, 7.56, 21.8], [2.88, 1.37, 22.04], [0.96, 6.29, 22.89], [0.96, 10.83, 23.16], [2.88, 9.08, 23.82], [0.97, 3.48, 24.86], [2.89, 5.22, 25.51], [2.89, 0.68, 25.77], [0.97, 6.99, 26.66], [0.97, 1.93, 26.88], [2.89, 9.22, 27.52], [2.89, 4.25, 27.78], [0.97, 10.54, 28.58], [0.97, 5.97, 28.92], [2.89, 7.75, 29.56], [2.9, 7.79, 52.82], [0.98, 6.13, 52.03], [0.98, 10.79, 51.88], [2.9, 4.15, 50.78], [2.9, 9.54, 50.64], [0.98, 2.05, 49.99], [0.98, 7.11, 49.69], [2.89, 0.6, 48.81], [2.9, 5.32, 48.42], [0.98, 3.48, 47.75], [2.89, 9.05, 46.96], [0.97, 10.88, 46.33], [0.97, 6.21, 45.92], [2.89, 1.46, 45.03], [2.89, 7.58, 44.69], [0.97, 3.65, 44.27], [0.97, 9.78, 43.95], [2.89, 5.03, 43.04], [2.89, 0.35, 42.64], [0.97, 2.17, 42.01], [2.9, 7.79, 41.19], [0.98, 5.96, 40.57], [0.98, 10.63, 40.16], [2.9, 4.16, 39.25], [2.89, 9.26, 38.92], [0.98, 1.97, 38.51], [0.98, 7.06, 38.18], [2.9, 0.59, 37.28], [2.89, 5.27, 36.87], [0.98, 3.45, 36.24], [2.89, 9.05, 35.44], [0.98, 10.88, 34.8], [0.97, 6.23, 34.41], [2.89, 1.46, 33.51], [2.89, 7.61, 33.18], [0.98, 3.73, 32.73], [0.97, 9.78, 32.42], [2.89, 5.05, 31.49], [2.89, 0.43, 31.13], [0.97, 2.22, 30.48]], "largest_force_eV_per_A": 0.017}, "notes_on_the_results": {"warnings": ["The comparison with measurements had no search of the whole zone, and took every spin–orbit shift from r²SCAN, so it doesn't test how the edges of Bi₂S₃ are found here."]}, "run_times": ["structure search with the learned potential PET-MAD and D3 (80 atoms): 182 s on 16 vCPUs (AMD EPYC).", "r²SCAN+rVV10 potentials and edges of a bulk crystal in our DFT code, 2 runs (20 atoms): 6 to 10 s each on 16 vCPUs (AMD EPYC, Intel Xeon).", "HSE06 band edges of a bulk crystal in our DFT code (20 atoms): 18 s on 16 vCPUs (AMD EPYC).", "HSE06 band edges of a bulk crystal in our DFT code (20 atoms): 10 s on 60 vCPUs (AMD EPYC).", "r²SCAN+rVV10 relaxation of a slab in our DFT code, 3 runs (40 to 80 atoms): 26 to 105 s each on 16 vCPUs (AMD EPYC).", "r²SCAN+rVV10 single point of a slab in our DFT code, 3 runs (40 to 80 atoms): 25 to 47 s each on 16 vCPUs (AMD EPYC, Intel Xeon).", "HSE06 band edges of Sb₂S₃, at listed points and over the zone, in our DFT code (20 atoms): 21 s on 16 vCPUs (AMD EPYC).", "HSE06 band edges of Bi₂S₃, at listed points and over the zone, in our DFT code (20 atoms): 26 s on 16 vCPUs (AMD EPYC).", "HSE06 band edges of Bi₂S₃ over the zone, without and with spin–orbit coupling, each started from r²SCAN, in our DFT code (20 atoms): 191 s on 16 vCPUs (Intel Xeon)."]}